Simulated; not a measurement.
{"formula": "Ba4CeS6", "space_group": "R-3c", "property": "effective masses", "method": {"name": "r²SCAN+rVV10 without spin–orbit coupling or phonons, as the bare bands' conductivity masses, averaged over each edge's carriers at 300 K", "program": "The DFT code and BoltzTraP2 26.3.1"}, "notes": ["A carrier's mass is the harmonic mean over directions.", "The distance to the next band is the least at one k-point, among the states within 0.1 eV of the edge.", "A density-of-states mass gives the effective density of states at 300 K, and can lie under the conductivity mass where a band isn't parabolic.", "Values are capped at 50 mₑ. A heavier mass is only rough, and the interpolation's noise can make it far too light.", "Coordinates of k are in the reciprocal axes of the conventional cell.", "The remaining notes are on the crystal's structure and ground state.", "r²SCAN leaves the 4f electron of trivalent Ce at the Fermi level, which can make an insulator a metal. A partly filled 4f shell has several states in r²SCAN, and a calculation can end in one that is up to 0.1 eV per atom above the lowest.", "The gap in r²SCAN+rVV10 is typically 20 to 30% too narrow, by our tests."], "caution": "Some of these results are doubtful; see the notes after them.", "values": {"electron_mass_mₑ": "over 50", "electron_masses_by_direction_mₑ": {"in the ab plane": "over 50", "along c": "over 50"}, "electron_density_of_states_mass_mₑ": 27, "effective_density_of_conduction_states_at_300_K_per_cm3": 3.6e+21, "conduction_bottom_at": "Γ", "distance_to_the_next_conduction_band_eV": 0.0, "hole_mass_mₑ": 3.3, "hole_masses_by_direction_mₑ": {"in the ab plane": 2.9, "along c": 5.1}, "hole_density_of_states_mass_mₑ": 4.0, "effective_density_of_valence_states_at_300_K_per_cm3": 2e+20, "valence_top_at": "near k = (0, 0, 1.19)", "distance_to_the_next_valence_band_eV": 0.0}, "structure": {"cell": {"a": 12.212, "c": 15.17}, "sites": [["Ba", "6a", 0, 0, 0.25], ["Ba", "18e", 0.3726, 0, 0.25], ["Ce", "6b", 0, 0, 0], ["S", "36f", 0.0276, 0.1934, 0.3953]], "relaxed_in": "r²SCAN+rVV10", "starting_structure": "a guess, made by putting other elements into another crystal's structure, and relaxing or resizing it with learned potentials"}, "ground_state": {"method": "r²SCAN+rVV10", "program": "dft", "energy_above_hull_meV_per_atom": 0, "magnetic_order": "none"}, "notes_on_the_results": {"notes": ["The conduction band comes within 0.02 eV of its bottom at a point near k = (0, 0, 1.19) too.", "Electrons, whose edge lies at Γ: 1500 mₑ in the ab plane and 100 along c, with a harmonic mean of 270. Their band comes within 0.02 eV of that edge at a point near k = (0, 0, 1.19), where the gap counts as direct. Their density-of-states mass, with all bands and valleys, is 27.5 mₑ. At the edge's own wavevector, the next band lies 0.03 eV higher. Among the states within 0.1 eV of the edge, that vertical distance falls to zero.", "HSE06 puts the conduction bottom at zone-boundary point k = (0, 0.5, 1), so the electrons' masses may differ from these.", "With spin–orbit coupling the conduction bottom is at the zone-boundary point k = (0, 0.5, 1), so the electrons' masses may differ from these.", "The conduction band may be cerium's 4f, which r²SCAN misplaces.", "The remaining notes are on the crystal's structure and ground state.", "Its Ce comes out tetravalent, with no moment, which is doubtful in a compound without N, O, F or Cl: in our tests Ce was trivalent in all 30 such compounds that had a gap and a measured structure, though most of their formulas ask for that. So the real crystal, if it exists, may have moments on Ce, and then a narrower gap or none, whatever the method's usual error."], "on_the_method": {"known_error": "We have no test on bands as narrow as its electrons' and holes', whose masses depend strongly on the functional, and whose real carriers often hop as small polarons."}}, "run_times": {"this_property": ["r²SCAN+rVV10 single point with band energies, 5 runs (22 atoms, 3×3×3 k-mesh): from 6 s (bands at 16 k-points) to 86 s (bands at 320 k-points) on 16 vCPUs, summing to 4.3 min.", "r²SCAN+rVV10 single point with band energies (22 atoms, 3×3×3 k-mesh, bands at 1 k-point): 22 s on 4 vCPUs (Intel Xeon).", "BoltzTraP2, band interpolation and Boltzmann transport (22 atoms, 23 bands, 358 irreducible k-points): 5 s on 4 vCPUs (Intel Xeon).", "Together these used 71 vCPU-minutes."]}}